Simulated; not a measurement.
{"formula": "La6IrBr11", "space_group": "C2/m", "property": "orbital make-up of the electronic states", "method": {"name": "r²SCAN+rVV10, with Löwdin's projections of the states", "program": "our DFT code", "known_error": "In our tests on 61 crystals, our DFT code and VASP agreed within 0.05 eV on a centre and 1 point on a share nine times in ten, but another choice of orbitals often changes a share by 10 to 60% of itself, and typically moves a centre by 0.1 eV, or by 0.3 for an early metal's d and 0.7 for a metal's p."}, "notes": ["Our DFT code projects the states on free atoms' orbitals, made orthogonal by Löwdin's method, and our own script averages over energy, so counts and shares are approximate.", "A shell's centre is the mean energy of the middle 80% of its filled states, over all its element's atoms, and its marks are the means around their 10% and 90% points. Its count includes its share of the bonds, so a formally empty shell has one too.", "Energies are from the valence-band top, and states are counted down to −12 eV, or −17 for La 5d and Br 4p. A shell may have gaps between its marks, so its centre is a mean and needn't be a level. Weight in a distant band can pull a mark far out, and the centre too.", "The shares of the highest filled and the lowest empty state are means over any states that are degenerate with them. Those within 0.3 eV can differ, since a flatter band nearby can outweigh that state.", "The rest of the states lies in shells that aren't named, such as most elements' outer s, or in no orbital, as between the atoms. Most metals' empty p shells aren't projected on, so their neighbours' counts and shares take in part of that weight.", "The d shell of La is wide enough to take in part of the neighbours' states, so its weight in the filled states can be too high.", "The f shell of La is empty in the free atom, so its count is mixed in from other states, and its weight in the filled states depends much on the projection.", "r²SCAN puts the empty f levels of La too low, so their share of the lowest empty states can be too high.", "These states are calculated without spin–orbit coupling, which would split Br 4p and Ir 5d."], "caution": "The crystal's structure or ground state is in some doubt; see the notes after the results.", "structure": {"cell": {"a": 11.027, "b": 13.462, "c": 7.663, "beta": 95.46}, "sites": [["La", "4i", 0.1845, 0, 0.2334], ["La", "8j", 0.1356, 0.1526, 0.7763], ["Ir", "2a", 0, 0, 0], ["Br", "2c", 0, 0, 0.5], ["Br", "4i", 0.3115, 0, 0.6345], ["Br", "8j", 0.1223, 0.2215, 0.3601], ["Br", "8j", 0.1485, 0.3591, 0.9388]], "relaxed_in": "r²SCAN+rVV10", "starting_structure": "a guess, made by putting other elements into another crystal's structure, and relaxing or resizing it with learned potentials"}, "values": {"filled_shells": {"La 5d": {"electrons_per_atom": 1.8, "centre_eV": -3.5, "lower_mark_eV": null, "upper_mark_eV": -0.2}, "La 4f": {"electrons_per_atom": 0.2, "centre_eV": -3.14, "lower_mark_eV": -5.3, "upper_mark_eV": -0.2}, "Ir 5d": {"electrons_per_atom": 7.7, "centre_eV": -2.58, "lower_mark_eV": -3.1, "upper_mark_eV": -2.1}, "Br 4p": {"electrons_per_atom": 5.3, "centre_eV": -4.79, "lower_mark_eV": -6.1, "upper_mark_eV": -3.8}}, "shares_within_0.3_eV_of_the_valence_band_top_percent": {"La 5d": 74, "La 4f": 5, "Br 4p": 4, "the rest": 16}, "shares_within_0.3_eV_of_the_conduction_band_bottom_percent": {"La 4f": 49, "La 5d": 40, "Br 4p": 3, "Ir 5d": 1, "the rest": 8}, "shares_of_the_highest_filled_state_percent": {"La 5d": 75, "Br 4p": 8, "La 4f": 4, "the rest": 13}, "shares_of_the_lowest_empty_state_percent": {"La 5d": 51, "La 4f": 33, "Br 4p": 4, "the rest": 12}}, "ground_state": {"method": "r²SCAN+rVV10", "program": "our DFT code", "energy_above_hull_meV_per_atom": 0, "magnetic_order": "none"}, "notes_on_the_results": {"notes": ["Part of La 5d lies far down, among the s bands, which pull its lower mark down to −9.0 eV, so that isn't given as a value.", "The remaining notes are on the crystal's structure and ground state.", "In our tests on compounds of Rh, Ir, Pd, Pt or Au with oxygen or a halogen, so narrow a gap in r²SCAN+rVV10 was typically 45 to 65% narrower than HSE06's, which may itself be too wide."]}, "run_times": {"this_property": ["Our DFT code, r²SCAN+rVV10 single point with density of states (18 atoms, 4×4×4 k-mesh, 392-point k-mesh for the density of states): 3.0 min on 16 vCPUs (Intel Xeon)."]}}